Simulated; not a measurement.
{"formula": "KGa(CO3)2", "space_group": "R-3", "property": "orbital make-up of the electronic states", "method": {"name": "r²SCAN, with Löwdin's projections of the states", "program": "our DFT code", "known_error": "In our tests on 61 crystals, our DFT code and VASP agreed within 0.05 eV on a centre and 1 point on a share nine times in ten, but another choice of orbitals often changes a share by 10 to 60% of itself, and typically moves a centre by 0.1 eV, or by 0.3 for an early metal's d and 0.7 for a metal's p."}, "notes": ["Our DFT code projects the states on free atoms' orbitals, made orthogonal by Löwdin's method, and our own script averages over energy, so counts and shares are approximate.", "A shell's centre is the mean energy of the middle 80% of its filled states, over all its element's atoms, and its marks are the means around their 10% and 90% points. Its count includes its share of the bonds, so a formally empty shell has one too.", "What a shell has below the lowest energy that is counted, as in the 2s bands of N, O and F, is left out, so its count can be short.", "Energies are from the valence-band top, and states are counted down to −12 eV, or −17 for K 3p and Ga 4s. A shell may have gaps between its marks, so its centre is a mean and needn't be a level. Weight in a distant band can pull a mark far out, and the centre too.", "The shares of the highest filled and the lowest empty state are means over any states that are degenerate with them. Those within 0.3 eV can differ, since a flatter band nearby can outweigh that state.", "The rest of the states lies in shells that aren't named, such as most elements' outer s, or in no orbital, as between the atoms. Most metals' empty p shells aren't projected on, so their neighbours' counts and shares take in part of that weight.", "The remaining notes are on the crystal's structure and ground state.", "The gap in r²SCAN is typically 20 to 30% too narrow, by our tests."], "values": {"filled_shells": {"K 3p": {"electrons_per_atom": 6.0, "centre_eV": -10.97, "lower_mark_eV": -11.0, "upper_mark_eV": -10.8}, "Ga 4s": {"electrons_per_atom": 0.5, "centre_eV": -7.85, "lower_mark_eV": -9.9, "upper_mark_eV": -2.3}, "Ga 4p": {"electrons_per_atom": 0.9, "centre_eV": -6.1, "lower_mark_eV": -8.7, "upper_mark_eV": -2.0}, "C 2p": {"electrons_per_atom": 1.4, "centre_eV": -5.9, "lower_mark_eV": -7.3, "upper_mark_eV": -4.6}, "O 2p": {"electrons_per_atom": 4.8, "centre_eV": -3.04, "lower_mark_eV": -7.5, "upper_mark_eV": -0.5}}, "shares_within_0.3_eV_of_the_valence_band_top_percent": {"O 2p": 97, "the rest": 2}, "shares_within_0.3_eV_of_the_conduction_band_bottom_percent": {"C 2p": 35, "Ga 4s": 29, "O 2p": 23, "Ga 4p": 1, "the rest": 13}, "shares_of_the_highest_filled_state_percent": {"O 2p": 98, "the rest": 2}, "shares_of_the_lowest_empty_state_percent": {"C 2p": 35, "Ga 4s": 29, "O 2p": 22, "the rest": 13}}, "structure": {"cell": {"a": 4.748, "c": 18.24}, "sites": [["K", "3a", 0, 0, 0], ["Ga", "3b", 0, 0, 0.5], ["C", "6c", 0, 0, 0.2268], ["O", "18f", 0.0419, 0.4238, 0.8958]], "relaxed_in": "r²SCAN", "starting_structure": "a guess, made by putting other elements into another crystal's structure, and relaxing or resizing it with learned potentials"}, "ground_state": {"method": "r²SCAN", "program": "our DFT code", "energy_above_hull_meV_per_atom": 0, "magnetic_order": "none"}, "notes_on_the_results": {"notes": ["The highest energy at which K 3p holds most of the states is −10.82 eV, and the next band begins 0.55 eV above that."]}, "run_times": {"this_property": ["Our DFT code, r²SCAN single point with density of states (10 atoms, 6×6×6 k-mesh, 14×14×14 k-mesh for the density of states): 24 s on 16 vCPUs (Intel Xeon)."]}}